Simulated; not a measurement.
{"material": "P6₃mc BeO(10-10) on P6₃mc AlN(10-10)", "family": "junctions of semiconductors and insulators", "design": {"substrate": "AlN", "film": "BeO", "fit": 1}, "method": "One abrupt interface between two stoichiometric slabs in vacuum, at 0 K, with the film strained to the substrate. Indices are on the axes of each space group's standard setting. Each crystal was relaxed beforehand in r²SCAN+rVV10 in VASP. The learned potential PET-MAD ranked its faces and endings, and with D3 chose the arrangement, and but for magnetic metals and some other magnets set the film's thinning and inner displacements and each slab's far face, which DFT holds as they are. r²SCAN+rVV10 in our DFT code (PAW, 480 eV, dipole correction) relaxed up to 6 Å on each side of the interface, and the same atoms of each slab alone, for up to three pairs of endings. The values are those of the pair with the highest work of separation less the cost of its two cuts, which is the potential's less what the bare slabs gain in DFT. Band edges are those of the unstrained bulk crystals in HSE06, plus any spin–orbit shift from r²SCAN in VASP, lined up by the atoms' potentials in each slab's middle, and followed to the interface along any field there.", "check_against_measurements": {"summary": "The valence offsets were compared with published measurements on 103 pairs, whatever face was measured, and the conduction offsets on 40, many of them derived from measured gaps. They were 0.91 and 0.93 eV off (root mean square). Half of the valence offsets were within 0.38 eV, but 19 missed by over 1 eV, and the worst by 3.9 eV. Sorted afterwards, those with a face that is said to be made neutral by a partly filled plane, or with a warning of a field, did no better than predicting no change, and those with a gap of over 6 eV were about 1.2 eV off. The work and the dipole are unchecked. About a fifth of the library was added after this comparison: most of its magnets, ordered alloys and semimetals, every crystal of over 24 atoms, and those with Pr, Nd or a noble gas.", "properties": {"valence offset": {"bar": "missed, with a mean error in a change of 0.92 eV, against a bar of 0.35 and 1.76 for predicting no change", "least_change_taken_as_resolved": "0.95 eV"}, "conduction offset": {"bar": "missed, with a mean error in a change of 0.70 eV, against a bar of 0.35 and 1.42 for predicting no change", "least_change_taken_as_resolved": "0.95 eV"}}}, "warnings": ["Nothing tests how far the two crystals would react in time, or whether this interface could be grown. Other faces, endings or oxygen contents can give very different values."], "substrate": {"formula": "AlN", "space_group": "P6_3mc", "lattice_lengths_A": [3.102, 3.102, 4.972], "face": "(10-10)", "cells_in_the_ending": 1, "outer_planes_before_relaxing": "AlN, AlN at 0.9 Å, AlN at 2.7 Å", "on_the_relaxed_bare_face": "each element's outermost atom lies at a depth of 0.0 Å for N and 0.2 Å for Al", "hse06_gap_eV": 5.64, "r2scan_rvv10_gap_without_spin_orbit_coupling_eV": 4.88, "spin_orbit_coupling_included": false, "bare_ionisation_energy_eV": 6.85, "bare_electron_affinity_eV": 1.21}, "film": {"formula": "BeO", "space_group": "P6_3mc", "lattice_lengths_A": [2.689, 2.689, 4.366], "face": "(10-10)", "cells_in_the_ending": 1, "outer_planes_before_relaxing": "BeO, BeO at 0.8 Å, BeO at 2.3 Å", "on_the_relaxed_bare_face": "each element's outermost atom lies at a depth of 0.0 Å for O and 0.2 Å for Be", "note": "The lattice lengths are the unstrained crystal's, and the bare levels the strained film's.", "hse06_gap_eV": 9.59, "r2scan_rvv10_gap_without_spin_orbit_coupling_eV": 8.51, "spin_orbit_coupling_included": false, "bare_ionisation_energy_eV": 8.51, "bare_electron_affinity_eV": -1.08}, "fit": "4 cells of BeO(10-10) on 3 of AlN(10-10), with [1-21-3] along [0001], in 46.3 Å² and 196 atoms; the film is strained by +2.9% and −4.2% in the plane and +0.5% along its normal", "values": {"valence_offset_eV": -1.86, "conduction_offset_eV": 2.09, "work_of_separation_J_per_m2": 1.25, "shortest_distance_across_A": 1.69, "interface_dipole_eV": -0.2, "alignment": "straddling (type I), with the lower conduction edge in AlN and the higher valence edge in AlN"}, "standard_errors": {}, "definitions": {"valence_offset_eV": "The film's valence edge less the substrate's.", "conduction_offset_eV": "The film's conduction edge less the substrate's.", "work_of_separation_J_per_m2": "The energy to part the interface into two relaxed slabs, with the film still strained.", "shortest_distance_across_A": "The shortest distance between an atom of the substrate and one of the film.", "interface_dipole_eV": "How far joining raises the film's levels against the substrate's, from where a common vacuum level puts them."}, "search": ["the learned potential PET-MAD, with D3's dispersion, relaxed 32 placings, and has a work of separation of 1.42 J/m² for this one", "AlN ends, before relaxing and in one cell of its face, in AlN, AlN at 0.9 Å, AlN at 2.7 Å", "BeO ends, before relaxing and in one cell of its face, in BeO, BeO at 0.8 Å, BeO at 2.3 Å"], "other_endings": [], "bonding": "shortest distance across 1.69 Å (Be–N, the film's atom first); contacts within 1.17 times their covalent radii and 0.7 Å of both atoms' shortest: Be–N 4.3 per nm² at 1.69–1.87 Å, O–Al 4.3 per nm² at 1.87–2.04 Å", "structure": {"cell_A": [[0.0, 4.972, 0.0], [-9.305, 0.0, 0.0], [0.0, 0.0, 48.0]], "symbols": "Al N Al N Al N Al N Al N Al N Al N Al N Al N Al N Al N Al N Al N Al N Al N Al N Al N Al N Al N Al N Al N Al N Al N Al N Al N Al N Al N Al N Al N Al N Al N Al N Al N Al N Al N Al N Al N Al N Al N Al N Al N Al N Be O Be O Be O Be O Be O Be O Be O Be O Be O Be O Be O Be O Be O Be O Be O Be O Be O Be O Be O Be O Be O Be O Be O Be O Be O Be O Be O Be O Be O Be O Be O Be O Be O Be O Be O Be O Be O Be O Be O Be O Be O Be O Be O Be O Be O Be O Be O Be O Be O Be O Be O Be O Be O Be O Be O Be O", "substrate_atoms": 84, "positions_from_the_learned_potential_A": [[-3.1, 4.84, 7.4], [-3.1, 3.09, 7.2], [-4.65, 2.5, 7.97], [-4.65, 0.6, 8.03], [-4.65, 4.95, 9.88], [-4.65, 3.06, 9.84], [-6.2, 2.49, 10.72], [-6.2, 0.59, 10.73], [-3.1, 4.96, 12.52], [-3.1, 3.07, 12.52], [-4.65, 2.48, 13.42], [-4.65, 0.58, 13.42], [-4.65, 4.96, 15.21], [-4.65, 3.07, 15.21], [-6.2, 2.48, 16.1], [-6.2, 0.58, 16.1], [-3.1, 4.96, 17.89], [-3.1, 3.07, 17.89], [-4.65, 2.48, 18.79], [-4.65, 0.58, 18.79], [-4.67, 4.95, 20.57], [-4.67, 3.06, 20.57], [-6.21, 2.47, 21.47], [-6.2, 0.59, 21.47], [-3.14, 4.94, 23.26], [-3.2, 3.05, 23.3], [-4.74, 2.3, 24.2], [-4.66, 0.42, 24.22], [-0.0, 4.84, 7.4], [-0.0, 3.09, 7.2], [-1.55, 2.5, 7.97], [-1.55, 0.6, 8.03], [-1.55, 4.95, 9.88], [-1.55, 3.06, 9.84], [-3.1, 2.49, 10.72], [-3.1, 0.59, 10.73], [-0.0, 4.96, 12.52], [-0.0, 3.07, 12.52], [-1.55, 2.48, 13.42], [-1.55, 0.58, 13.42], [-1.55, 4.96, 15.21], [-1.55, 3.07, 15.21], [-3.1, 2.48, 16.1], [-3.1, 0.58, 16.1], [-0.0, 4.96, 17.89], [-0.0, 3.07, 17.89], [-1.55, 2.48, 18.79], [-1.55, 0.58, 18.79], [-1.54, 0.01, 20.61], [-1.56, 3.07, 20.61], [-3.15, 2.45, 21.46], [-3.14, 0.57, 21.44], [-9.24, 0.08, 23.31], [-9.27, 3.15, 23.28], [-1.58, 2.39, 23.77], [-1.56, 0.65, 23.8], [-6.21, 4.84, 7.4], [-6.2, 3.09, 7.2], [-7.75, 2.5, 7.97], [-7.76, 0.6, 8.03], [-7.76, 4.95, 9.88], [-7.76, 3.06, 9.84], [-0.0, 2.49, 10.72], [-0.0, 0.59, 10.73], [-6.2, 4.96, 12.52], [-6.2, 3.07, 12.52], [-7.75, 2.48, 13.42], [-7.75, 0.58, 13.42], [-7.75, 4.96, 15.21], [-7.75, 3.07, 15.21], [-9.3, 2.48, 16.1], [-9.3, 0.58, 16.1], [-6.2, 4.96, 17.89], [-6.2, 3.07, 17.89], [-7.75, 2.48, 18.79], [-7.75, 0.58, 18.79], [-7.73, 4.97, 20.57], [-7.74, 3.08, 20.57], [-9.27, 2.49, 21.45], [-9.25, 0.6, 21.46], [-6.18, 4.97, 23.26], [-6.2, 3.08, 23.24], [-7.73, 2.63, 24.17], [-7.66, 0.75, 24.21], [-6.98, 2.74, 40.56], [-7.77, 1.49, 40.8], [-6.89, 0.38, 40.14], [-7.8, 3.96, 40.06], [-5.75, 2.23, 38.44], [-6.62, 0.85, 38.49], [-8.06, 1.0, 37.72], [-8.96, 4.58, 37.7], [-6.9, 2.86, 36.15], [-7.79, 1.46, 36.17], [-6.9, 0.37, 35.37], [-7.79, 3.95, 35.36], [-5.74, 2.24, 33.81], [-6.63, 0.84, 33.83], [-8.07, 1.0, 33.03], [-8.95, 4.57, 33.02], [-6.9, 2.86, 31.47], [-7.79, 1.46, 31.48], [-6.9, 0.37, 30.69], [-7.79, 3.95, 30.67], [-5.73, 2.25, 29.14], [-6.62, 0.85, 29.15], [-5.76, 4.76, 28.29], [-6.61, 3.32, 28.28], [-6.83, 2.8, 26.76], [-7.81, 1.39, 26.83], [-7.2, 0.28, 25.79], [-7.79, 3.69, 25.86], [-0.0, 3.98, 40.56], [-0.8, 2.73, 40.8], [-9.21, 1.63, 40.14], [-0.82, 0.23, 40.06], [-8.08, 3.47, 38.44], [-8.95, 2.09, 38.49], [-1.08, 2.25, 37.72], [-1.98, 0.85, 37.7], [-9.23, 4.1, 36.15], [-0.81, 2.71, 36.17], [-9.23, 1.62, 35.37], [-0.81, 0.22, 35.36], [-8.07, 3.48, 33.81], [-8.95, 2.09, 33.83], [-1.09, 2.24, 33.03], [-1.98, 0.84, 33.02], [-9.23, 4.1, 31.47], [-0.81, 2.71, 31.48], [-9.23, 1.62, 30.69], [-0.81, 0.22, 30.67], [-8.04, 3.45, 29.14], [-8.95, 2.06, 29.14], [-8.04, 0.94, 28.4], [-8.92, 4.52, 28.36], [-9.21, 4.02, 26.79], [-0.82, 2.69, 26.81], [-0.01, 1.43, 26.41], [-0.76, 0.17, 26.21], [-2.33, 0.25, 40.56], [-3.12, 3.98, 40.8], [-2.24, 2.87, 40.14], [-3.15, 1.48, 40.06], [-1.1, 4.71, 38.44], [-1.97, 3.33, 38.49], [-3.41, 3.49, 37.72], [-4.3, 2.09, 37.7], [-2.25, 0.37, 36.15], [-3.14, 3.95, 36.17], [-2.25, 2.86, 35.37], [-3.14, 1.46, 35.36], [-1.09, 4.73, 33.81], [-1.97, 3.33, 33.83], [-3.41, 3.48, 33.03], [-4.3, 2.09, 33.02], [-2.25, 0.37, 31.47], [-3.14, 3.95, 31.48], [-2.25, 2.86, 30.69], [-3.14, 1.46, 30.67], [-1.08, 4.72, 29.14], [-1.99, 3.35, 29.12], [-1.1, 2.21, 28.45], [-1.97, 0.86, 28.39], [-2.23, 0.42, 26.76], [-3.18, 4.09, 26.75], [-2.34, 2.86, 26.43], [-3.08, 1.61, 26.13], [-4.65, 1.49, 40.56], [-5.45, 0.25, 40.8], [-4.56, 4.11, 40.14], [-5.47, 2.72, 40.06], [-3.42, 0.98, 38.44], [-4.3, 4.58, 38.49], [-5.73, 4.73, 37.72], [-6.63, 3.34, 37.7], [-4.58, 1.62, 36.15], [-5.46, 0.22, 36.17], [-4.58, 4.1, 35.37], [-5.47, 2.71, 35.36], [-3.42, 1.0, 33.81], [-4.3, 4.57, 33.83], [-5.74, 4.72, 33.03], [-6.63, 3.33, 33.02], [-4.58, 1.62, 31.47], [-5.46, 0.22, 31.48], [-4.58, 4.1, 30.69], [-5.47, 2.71, 30.67], [-3.42, 1.02, 29.14], [-4.33, 4.61, 29.13], [-3.47, 3.54, 28.37], [-4.3, 2.13, 28.35], [-4.55, 1.7, 26.79], [-5.54, 0.34, 26.76], [-4.62, 4.45, 25.85], [-5.32, 2.84, 25.88]], "relaxed_positions_A": [[-3.1, 4.84, 7.4], [-3.1, 3.09, 7.2], [-4.65, 2.5, 7.97], [-4.65, 0.6, 8.03], [-4.65, 4.95, 9.88], [-4.65, 3.06, 9.84], [-6.2, 2.49, 10.72], [-6.2, 0.59, 10.73], [-3.1, 4.96, 12.52], [-3.1, 3.07, 12.52], [-4.65, 2.48, 13.42], [-4.65, 0.58, 13.42], [-4.65, 4.96, 15.21], [-4.65, 3.07, 15.21], [-6.2, 2.48, 16.1], [-6.2, 0.58, 16.1], [-3.1, 4.96, 17.89], [-3.1, 3.07, 17.89], [-4.65, 2.48, 18.79], [-4.65, 0.58, 18.79], [-4.67, 4.96, 20.57], [-4.67, 3.06, 20.57], [-6.21, 2.48, 21.48], [-6.2, 0.58, 21.49], [-3.13, 4.94, 23.29], [-3.21, 3.04, 23.31], [-4.73, 2.3, 24.23], [-4.66, 0.42, 24.27], [-0.0, 4.84, 7.4], [-0.0, 3.09, 7.2], [-1.55, 2.5, 7.97], [-1.55, 0.6, 8.03], [-1.55, 4.95, 9.88], [-1.55, 3.06, 9.84], [-3.1, 2.49, 10.72], [-3.1, 0.59, 10.73], [0.0, 4.96, 12.52], [0.0, 3.07, 12.52], [-1.55, 2.48, 13.42], [-1.55, 0.58, 13.42], [-1.55, 4.96, 15.21], [-1.55, 3.07, 15.21], [-3.1, 2.48, 16.1], [-3.1, 0.58, 16.1], [0.0, 4.96, 17.89], [0.0, 3.07, 17.89], [-1.55, 2.48, 18.79], [-1.55, 0.58, 18.79], [-1.55, 0.01, 20.61], [-1.56, 3.06, 20.62], [-3.15, 2.45, 21.46], [-3.14, 0.57, 21.45], [-9.25, 0.07, 23.31], [-9.27, 3.14, 23.29], [-1.58, 2.38, 23.77], [-1.56, 0.64, 23.85], [-6.21, 4.84, 7.4], [-6.2, 3.09, 7.2], [-7.75, 2.5, 7.97], [-7.76, 0.6, 8.03], [-7.76, 4.95, 9.88], [-7.76, 3.06, 9.84], [-0.0, 2.49, 10.72], [-0.0, 0.59, 10.73], [-6.2, 4.96, 12.52], [-6.2, 3.07, 12.52], [-7.75, 2.48, 13.42], [-7.75, 0.58, 13.42], [-7.75, 4.96, 15.21], [-7.75, 3.07, 15.21], [-9.3, 2.48, 16.1], [-9.3, 0.58, 16.1], [-6.2, 4.96, 17.89], [-6.2, 3.07, 17.89], [-7.75, 2.48, 18.79], [-7.75, 0.58, 18.79], [-7.74, 4.97, 20.58], [-7.74, 3.08, 20.57], [-9.27, 2.49, 21.46], [-9.25, 0.6, 21.46], [-6.17, 4.97, 23.28], [-6.2, 3.08, 23.26], [-7.73, 2.61, 24.17], [-7.67, 0.73, 24.23], [-6.96, 2.73, 40.62], [-7.76, 1.48, 40.87], [-6.87, 0.37, 40.21], [-7.78, 3.96, 40.13], [-5.73, 2.22, 38.51], [-6.61, 0.84, 38.56], [-8.04, 1.0, 37.79], [-8.94, 4.57, 37.77], [-6.89, 2.85, 36.22], [-7.77, 1.46, 36.24], [-6.89, 0.37, 35.44], [-7.78, 3.94, 35.43], [-5.73, 2.23, 33.88], [-6.61, 0.83, 33.89], [-8.05, 0.99, 33.1], [-8.94, 4.56, 33.08], [-6.89, 2.85, 31.54], [-7.77, 1.46, 31.55], [-6.89, 0.37, 30.76], [-7.78, 3.94, 30.74], [-5.72, 2.24, 29.19], [-6.61, 0.83, 29.22], [-5.74, 4.75, 28.34], [-6.6, 3.31, 28.34], [-6.82, 2.79, 26.8], [-7.8, 1.37, 26.88], [-7.24, 0.26, 25.8], [-7.8, 3.68, 25.91], [0.02, 3.97, 40.62], [-0.78, 2.72, 40.87], [-9.2, 1.62, 40.21], [-0.8, 0.23, 40.13], [-8.06, 3.46, 38.51], [-8.93, 2.08, 38.56], [-1.06, 2.24, 37.79], [-1.96, 0.84, 37.77], [-9.22, 4.1, 36.22], [-0.8, 2.7, 36.24], [-9.21, 1.61, 35.44], [-0.8, 0.21, 35.43], [-8.05, 3.47, 33.88], [-8.94, 2.08, 33.89], [-1.07, 2.23, 33.1], [-1.96, 0.84, 33.08], [-9.22, 4.1, 31.54], [-0.8, 2.7, 31.55], [-9.21, 1.61, 30.76], [-0.8, 0.21, 30.74], [-8.02, 3.44, 29.19], [-8.93, 2.05, 29.21], [-8.03, 0.93, 28.45], [-8.9, 4.51, 28.43], [-9.2, 4.0, 26.84], [-0.81, 2.67, 26.88], [0.0, 1.42, 26.44], [-0.75, 0.16, 26.29], [-2.31, 0.24, 40.62], [-3.11, 3.97, 40.87], [-2.22, 2.86, 40.21], [-3.13, 1.47, 40.13], [-1.08, 4.71, 38.51], [-1.95, 3.33, 38.56], [-3.39, 3.48, 37.79], [-4.29, 2.08, 37.77], [-2.24, 0.37, 36.22], [-3.12, 3.94, 36.24], [-2.24, 2.85, 35.44], [-3.12, 1.46, 35.43], [-1.07, 4.72, 33.88], [-1.96, 3.32, 33.89], [-3.4, 3.47, 33.1], [-4.29, 2.08, 33.08], [-2.24, 0.37, 31.54], [-3.12, 3.94, 31.55], [-2.24, 2.85, 30.76], [-3.12, 1.46, 30.74], [-1.06, 4.71, 29.19], [-1.98, 3.33, 29.2], [-1.09, 2.2, 28.51], [-1.96, 0.84, 28.47], [-2.21, 0.41, 26.81], [-3.16, 4.07, 26.82], [-2.33, 2.84, 26.48], [-3.07, 1.59, 26.21], [-4.64, 1.49, 40.62], [-5.43, 0.24, 40.87], [-4.55, 4.1, 40.21], [-5.46, 2.71, 40.13], [-3.41, 0.98, 38.51], [-4.28, 4.57, 38.56], [-5.72, 4.72, 37.79], [-6.61, 3.33, 37.77], [-4.56, 1.61, 36.22], [-5.45, 0.21, 36.24], [-4.56, 4.09, 35.44], [-5.45, 2.7, 35.43], [-3.4, 0.99, 33.88], [-4.28, 4.56, 33.89], [-5.72, 4.72, 33.1], [-6.61, 3.32, 33.08], [-4.56, 1.61, 31.54], [-5.45, 0.21, 31.55], [-4.56, 4.09, 30.76], [-5.45, 2.7, 30.74], [-3.4, 1.01, 29.2], [-4.31, 4.6, 29.21], [-3.45, 3.54, 28.42], [-4.29, 2.13, 28.42], [-4.54, 1.69, 26.84], [-5.51, 0.34, 26.83], [-4.62, 4.45, 25.88], [-5.31, 2.83, 25.92]], "largest_force_eV_per_A": 0.022}, "run_times": ["structure search with the learned potential PET-MAD and D3 (196 atoms): 432 s on 16 vCPUs (Intel Xeon).", "r²SCAN+rVV10 potentials and edges of a bulk crystal in our DFT code, 2 runs (4 atoms): 3 to 4 s each on 16 vCPUs (AMD EPYC).", "HSE06 band edges of a bulk crystal in our DFT code, 2 runs (4 atoms): 4 to 8 s each on 16 vCPUs (AMD EPYC, Intel Xeon).", "r²SCAN+rVV10 relaxation of a slab in our DFT code, 3 runs (84 to 196 atoms): 45 to 329 s each on 16 vCPUs (AMD EPYC).", "r²SCAN+rVV10 single point of a slab in our DFT code, 3 runs (84 to 196 atoms): 19 to 92 s each on 16 vCPUs (AMD EPYC, Intel Xeon)."]}